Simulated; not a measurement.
{"series": "Local modes of Si_C–v_C in 4H-SiC, by charge", "what_changes": "the charge", "about": "These values are gathered from the members' own records, and the series may have further members that aren't given here. A pair of members is compared in the methods that have both. The methods disagree on it if two put it in opposite orders, each by more than any stated margin, and it's otherwise too close to tell if one is within that margin. Signs are counted likewise. A percentage is null where the mean size is within the margin. Agreement between methods doesn't show that they're right.", "quantities": [{"quantity": "the harmonic wavenumber of the highest local vibrational mode of the defect's light atoms and their neighbours, in cm⁻¹", "methods_and_checks": ["Plane-wave PAW DFT in VASP, by finite displacements, in cells of 64 to 224 sites. Each method relaxes the defect itself, on one fixed lattice. A mode counts as local only outside the host's phonon bands, so a defect with none may still vibrate faster than one whose mode lies in a gap between them. Another method's value is for the mode that is highest in r²SCAN, though it may not be that method's own highest. It's r²SCAN's value times their ratio, which may be from a smaller cell or fewer k-points. A small v is a vacancy. For modes of heavier atoms, r²SCAN passed a check against 45 measured lines in semiconductors, with none in an oxide. It found no mode for one. Its harmonic values of the rest were 2.0% off on average and 9% at worst, and its changes between defects in one host were 8% off, with the right sign in 269 of the 270 that were over 3%. HSE06 was about 2% off, and PBEsol and RPBE 3 to 4% too low."], "members": [{"member": "-1", "note": "In r²SCAN it lies in the gap between the host's phonon bands, from 627 to 740 cm⁻¹. The light atom with the largest share is Si (42%), which is nearest to Si at 2.16 Å and Si at 2.16 Å.", "r²SCAN": 658.0, "HSE06": 660.0, "PBEsol": 639.0, "RPBE": 648.0}, {"member": "0", "note": "In r²SCAN it lies in the gap between the host's phonon bands, from 627 to 740 cm⁻¹. The light atom with the largest share is Si (42%), which is nearest to Si at 2.16 Å and Si at 2.17 Å.", "r²SCAN": 657.0, "HSE06": 658.0, "PBEsol": 637.0, "RPBE": 645.0}, {"member": "+1", "note": "In r²SCAN it lies in the gap between the host's phonon bands, from 627 to 740 cm⁻¹. The light atom with the largest share is Si (44%), which is nearest to Si at 2.16 Å and Si at 2.16 Å.", "r²SCAN": 663.0, "HSE06": 663.0, "PBEsol": 639.0, "RPBE": 647.0}, {"member": "+2", "note": "In r²SCAN it lies in the gap between the host's phonon bands, from 627 to 740 cm⁻¹. The light atom with the largest share is Si (44%), which is nearest to Si at 2.15 Å and Si at 2.16 Å.", "r²SCAN": 671.0, "HSE06": 671.0, "PBEsol": 648.0, "RPBE": 654.0}], "agreement": {"margin": 10.0, "all methods": {"on_each_member's_sign": {"agree": 4, "disagree": 0}, "on_each_pair's_order": {"agree": 0, "disagree": 0, "too_close_to_tell": 6}}, "HSE06 against r²SCAN": {"on_each_member's_sign": {"agree": 4, "disagree": 0}, "on_each_pair's_order": {"agree": 2, "disagree": 0, "too_close_to_tell": 4}, "mean_difference": 0.75, "mean_absolute_difference_as_percent_of_the_mean_size": 0.1, "mean_absolute_difference_in_changes_between_members_as_percent_of_their_mean_size": null}, "PBEsol against r²SCAN": {"on_each_member's_sign": {"agree": 4, "disagree": 0}, "on_each_pair's_order": {"agree": 1, "disagree": 0, "too_close_to_tell": 5}, "mean_difference": -21.5, "mean_absolute_difference_as_percent_of_the_mean_size": 3.2, "mean_absolute_difference_in_changes_between_members_as_percent_of_their_mean_size": null}, "RPBE against r²SCAN": {"on_each_member's_sign": {"agree": 4, "disagree": 0}, "on_each_pair's_order": {"agree": 0, "disagree": 0, "too_close_to_tell": 6}, "mean_difference": -13.8, "mean_absolute_difference_as_percent_of_the_mean_size": 2.1, "mean_absolute_difference_in_changes_between_members_as_percent_of_their_mean_size": null}}}]}